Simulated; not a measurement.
{"formula": "Na3POSe3", "space_group": "Cmc2_1", "property": "relaxed structure and formation energy", "method": {"name": "r²SCAN", "program": "dft", "known_error": "On compounds other than oxides and halides in our tests, it missed measured formation enthalpies by 0.06 eV per atom and volumes by 1.6% on average. Its competing phases and elements may have used any of our builds. Put on one zero, their energies agreed within 0.13 meV per atom in nine of ten, but about one magnetic run in fifty ended in another state."}, "notes": ["A learned potential took the relaxation's first steps, and DFT finished it. No distortion of lower symmetry was looked for, except any that an order of spins or orbitals brings, so the crystal may be unstable against one.", "The hull is built from a list of measured and predicted phases of these elements, in the same method. Most of those were relaxed by a learned potential and then loosely by DFT, which in a few left the potential's cell as it was.", "A label such as Na1 counts that element's sites, in the structure's order.", "Our list of phases has no other structure of this formula, so none was compared.", "The gap in r²SCAN is typically 20 to 30% too narrow, by our tests."], "values": {"formation_energy_eV_per_atom": -1.285, "energy_above_hull_meV_per_atom": 0, "cohesive_energy_eV_per_atom": 3.41, "band_gap_eV": 2.46, "gap_is_direct": true, "least_direct_gap_eV": 2.46, "density_g_per_cm3": 3.22, "volume_Å3_per_atom": 22.75, "magnetic_order": "none", "dimensions_of_bonding": 3, "is_polar": true, "nearest_neighbours_Å": {"P–O": 1.53, "P–Se": 2.21, "Na–O": 2.29}, "neighbours": {"Na1": "1 O at 2.30 Å and 5 Se at 2.95 to 3.17 Å [NaOSe₅ octahedron, angles 66 to 128°]", "Na2": "1 O at 2.29 Å and 5 Se at 2.97 to 3.26 Å [NaOSe₅ octahedron, angles 68 to 111°]", "P": "1 O at 1.53 Å and 3 Se (2 at 2.21 and 1 at 2.23 Å)", "O": "1 P at 1.53 Å and 3 Na (2 at 2.29 and 1 at 2.30 Å)", "Se1": "1 P at 2.23 Å and 5 Na at 2.95 to 3.17 Å", "Se2": "1 P at 2.21 Å and 5 Na at 2.98 to 3.26 Å"}, "shortest_distances_of_other_pairs_Å": {"Na–P": 3.18, "Na–Na": 3.54}, "lowest_mixture_of_other_formulas": [{"formula": "Na3PSe4", "space_group": "P-42_1c", "share_of_atoms": 0.667, "formation_energy_eV_per_atom": -0.912, "structure_is_by_analogy": true}, {"formula": "Na3PO3Se", "space_group": "R3c", "share_of_atoms": 0.333, "formation_energy_eV_per_atom": -2.028, "structure_is_by_analogy": true}], "energy_above_that_mixture_meV_per_atom": -1}, "structure": {"cell": {"a": 9.845, "b": 12.169, "c": 6.077}, "sites": [["Na", "4a", 0, 0.1454, 0], ["Na", "8b", 0.2001, 0.3844, 0.0728], ["P", "4a", 0, 0.2939, 0.4425], ["O", "4a", 0, 0.3083, 0.1921], ["Se", "4a", 0, 0.1144, 0.5181], ["Se", "8b", 0.1854, 0.367, 0.5848]], "relaxed_in": "r²SCAN", "before_relaxation": {"source": "a guess, made by putting other elements into another crystal's structure, and relaxing or resizing it with learned potentials", "space_group": "Cmc2_1", "cell": {"a": 9.835, "b": 12.162, "c": 6.103}, "sites": [["Na", "4a", 0, 0.1424, 0], ["Na", "8b", 0.1984, 0.382, 0.0616], ["P", "4a", 0, 0.2944, 0.4396], ["O", "4a", 0, 0.3058, 0.1899], ["Se", "4a", 0, 0.1152, 0.5201], ["Se", "8b", 0.1855, 0.3695, 0.5767]]}}, "notes_on_the_results": {"notes": ["Through its 1 O and 5 Se, Na1 shares edges with 10 Na and 1 P, and corners with 2 Na (Na–Se–Na 166°) and 4 P. Through its 1 O and 5 Se, Na2 shares edges with 8 Na and 2 P, and corners with 6 Na (Na–O/Se–Na 118 to 170°) and 2 P. Through its 1 O and 3 Se, P shares edges with 5 Na, and corners with 8 Na.", "The formation energy is relative to bcc Na, black P (measured enthalpies usually start from red P or else from white P, which lies higher), O₂ molecules and trigonal Se.", "The relaxed crystal is itself among the listed phases, one built by analogy with a form of Na₃POS₃.", "No moments survive from a start with parallel spins.", "The band gap is direct, at Γ."]}, "run_times": {"relaxation_and_ground_state": ["The learned potential PET-MAD, first guess at the structure, which DFT may not use (16 atoms): 11 s on 4 vCPUs (AMD EPYC).", "r²SCAN single point, 2 runs (16 atoms): 44 s (32 k-points, spin-polarised) and 52 s (96 k-points) on 4 vCPUs (Intel Xeon).", "r²SCAN relaxation (16 atoms, 32 k-points, 5 steps): 50 s on 4 vCPUs (Intel Xeon).", "r²SCAN single point with band energies (16 atoms, 32 k-points, bands at 55 k-points): 21 s on 16 vCPUs (Intel Xeon).", "r²SCAN single point with band energies (16 atoms, 32 k-points, bands at 4 k-points): 23 s on 4 vCPUs (Intel Xeon).", "Together these used 18 vCPU-minutes."]}}